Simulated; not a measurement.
{"formula": "CaV2F12", "space_group": "P-1", "property": "orbital make-up of the electronic states", "method": {"name": "r²SCAN+rVV10, with Löwdin's projections of the states", "program": "our DFT code", "known_error": "In our tests on 61 crystals, our DFT code and VASP agreed within 0.05 eV on a centre and 1 point on a share nine times in ten, but another choice of orbitals often changes a share by 10 to 60% of itself, and typically moves a centre by 0.1 eV, or by 0.3 for an early metal's d and 0.7 for a metal's p."}, "notes": ["Our DFT code projects the states on free atoms' orbitals, made orthogonal by Löwdin's method, and our own script averages over energy, so counts and shares are approximate.", "A shell's centre is the mean energy of the middle 80% of its filled states, over all its element's atoms, and its marks are the means around their 10% and 90% points. Its count includes its share of the bonds, so a formally empty shell has one too.", "What a shell has below the lowest energy that is counted, as in the 2s bands of N, O and F, is left out, so its count can be short.", "Energies are from the valence-band top, and states are counted down to −12 eV. A shell may have gaps between its marks, so its centre is a mean and needn't be a level. Weight in a distant band can pull a mark far out, and the centre too.", "The shares of the highest filled and the lowest empty state are means over any states that are degenerate with them. Those within 0.3 eV can differ, since a flatter band nearby can outweigh that state.", "The rest of the states lies in shells that aren't named, such as most elements' outer s, or in no orbital, as between the atoms. Most metals' empty p shells aren't projected on, so their neighbours' counts and shares take in part of that weight.", "The empty d shell of Ca is projected on for the shares, and not for the counts.", "The d shell of Ca is wide enough to take in part of the neighbours' states, so its weight in the filled states can be too high.", "The remaining notes are on the crystal's structure and ground state.", "The gap of a halide in r²SCAN+rVV10 is typically 25 to 35% too narrow, by our tests."], "structure": {"cell": {"a": 4.889, "b": 5.381, "c": 8.762, "alpha": 74.69, "beta": 90.31, "gamma": 64.31}, "sites": [["Ca", "1a", 0, 0, 0], ["V", "2i", 0.244, 0.5214, 0.7226], ["F", "2i", 0.0194, 0.2654, 0.4446], ["F", "2i", -0.009, 0.7242, 0.8481], ["F", "2i", 0.0531, 0.2886, 0.7747], ["F", "2i", 0.4269, 0.7367, 0.7073], ["F", "2i", 0.5042, 0.7167, 0.0825], ["F", "2i", 0.5017, 0.2888, 0.6312]], "relaxed_in": "r²SCAN+rVV10", "starting_structure": "a guess, made by putting other elements into another crystal's structure, and relaxing or resizing it with learned potentials"}, "values": {"filled_shells": {"V 3d": {"electrons_per_atom": 2.6, "centre_eV": -3.35, "lower_mark_eV": -3.9, "upper_mark_eV": -2.7}, "F 2p": {"electrons_per_atom": 5.5, "centre_eV": -1.6, "lower_mark_eV": -3.5, "upper_mark_eV": -0.2}}, "shares_within_0.3_eV_of_the_valence_band_top_percent": {"F 2p": 99}, "shares_within_0.3_eV_of_the_conduction_band_bottom_percent": {"V 3d": 73, "F 2p": 25, "the rest": 2}, "shares_of_the_highest_filled_state_percent": {"F 2p": 100}, "shares_of_the_lowest_empty_state_percent": {"V 3d": 74, "F 2p": 22, "Ca 3d": 1, "the rest": 3}}, "ground_state": {"method": "r²SCAN+rVV10", "program": "our DFT code", "energy_above_hull_meV_per_atom": 0, "magnetic_order": "none"}, "run_times": {"this_property": ["Our DFT code, r²SCAN+rVV10 single point with density of states, 2 runs (15 atoms, 108 k-points, 1,092-point k-mesh for the density of states): 43 to 58 s each on 16 vCPUs.", "Of these, the runs added for the analysis of the shells used 11 vCPU-minutes.", "Of these, the runs added for the analysis of the band edges used 15 vCPU-minutes."]}}